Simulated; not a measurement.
{"formula": "La2Mo2C3", "space_group": "P2_1/c", "property": "plasma frequency and Fermi velocity", "method": {"name": "r²SCAN", "program": "The DFT code and BoltzTraP2 26.3.1", "known_error": "In our tests on 28 metals, its plasma frequencies missed the measured ones by 13% in the median and were mostly too high, most of all in the magnets Fe and FeSn, at 1.7 and 2.6 times the measured."}, "notes": ["BoltzTraP2 interpolated the bands from 978 irreducible k-points. The sums over the Fermi surface are at 300 K, without spin–orbit coupling. The plasma frequency is Drude's, unscreened. All electrons are taken to have one mean free path λ, which isn't calculated. Correlations that make electrons heavier are left out."], "caution": "The crystal's structure or ground state is in some doubt; see the notes after the results.", "values": {"plasma_frequency_eV": 2.0, "rms_fermi_velocity_1e5_m_per_s": 2.46, "resistivity_times_mean_free_path_1e-16_ohm_m2": 32.2, "lowest_plasma_frequency_eV": 1.7, "highest_plasma_frequency_eV": 2.44, "resistivity_times_mean_free_path_along_best_axis_1e-16_ohm_m2": 23.0, "resistivity_times_mean_free_path_along_worst_axis_1e-16_ohm_m2": 42.9}, "structure": {"cell": {"a": 5.977, "b": 6.774, "c": 12.31, "beta": 112.96}, "sites": [["La", "4e", 0.1623, 0.208, 0.0928], ["La", "4e", 0.2313, 0.0017, 0.3654], ["Mo", "4e", 0.3183, 0.742, 0.1648], ["Mo", "4e", 0.3301, 0.0117, 0.8799], ["C", "4e", 0.0167, 0.1385, 0.8516], ["C", "4e", 0.3848, 0.6962, 0.5139], ["C", "4e", 0.4655, 0.0208, 0.7442]], "relaxed_in": "r²SCAN", "starting_structure": "a guess, made by putting other elements into another crystal's structure, and relaxing or resizing it with learned potentials"}, "ground_state": {"method": "r²SCAN", "program": "dft", "energy_above_hull_meV_per_atom": 0, "magnetic_order": "none"}, "notes_on_the_results": {"notes": ["The plasma frequency is 2.44 eV at 11° from a, 1.77 at 11° from the normal to the ab plane and 1.70 along b, with a root mean square of 2.00. On their own k-mesh, these sums have 0.41 states per eV and atom at the Fermi level.", "The resistivity times λ is 23.0 × 10⁻¹⁶ Ω m² at 12° from a, 38.1 at 12° from the normal to the ab plane and 42.9 along b, with a harmonic mean of 32.2.", "The remaining notes are on the crystal's structure and ground state.", "Learned potentials relaxed some other structures of this formula and put them higher, and DFT didn't calculate them, so one may still be lower."]}, "run_times": {"this_property": ["r²SCAN single point with band energies, 8 runs (28 atoms, 108 k-points): from 27 s (bands at 53 k-points) to 2.1 min (bands at 320 k-points) on 16 vCPUs (AMD EPYC), summing to 11 min.", "BoltzTraP2, band interpolation and Boltzmann transport, 4 runs (28 atoms, 8 bands): from 3 s (364 irreducible k-points) to 6 s (978 irreducible k-points) on 4 vCPUs (AMD EPYC), summing to 17 s.", "Together these used 3.0 vCPU-hours."]}}